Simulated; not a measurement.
{"film": "amorphous Ga–Sn–Zn oxide (Ga:Sn:Zn = 1:2:4)", "atoms_in_a_cell": {"Ga": 10, "Sn": 20, "Zn": 40, "O": 95}, "method": "Plane-wave PAW calculations in our DFT code, on periodic amorphous cells of 52 to 72 metal atoms, which a learned potential quenched and r²SCAN relaxed. The other methods are single points there, and the nuclei are at rest. DD-PBE0 has 1/ε∞ of exact exchange, and HISS is a double range-separated hybrid. DD-RSH-CAM has Thomas and Fermi's range here, counting any filled outer d shells, which isn't fitted to ε(q) as the published method's is. In the gaps that share is 0.275 and that range 1.29 Å⁻¹, while for ε∞ DD-PBE0's share is 1.11 over r²SCAN's ε∞ of the cell. The structures are from the one k-point (¼, ¼, ¼), and the levels and masses from a 2×2×2 mesh that includes Γ. Permittivities are by perturbation theory, with the field on a shifted 2×2×2 mesh in r²SCAN, and at that one k-point in DD-PBE0, which lowered a hybrid's ε∞ by 1% in a cell of InGaZnO₄. The middle of the smooth cutoff is at 540 eV, or 510 in the hybrids and 570 in TASK, and the ageing's trials were at 330.", "film's_making": "The film is modelled by 6 cubic and periodic cells of 165 atoms, with no surface and no hydrogen of their own. They're fully oxidised (Ga at +3, Sn at +4, Zn at +2), so no cation dopes them, and they have no carriers. A learned potential cooled each from a melt, at 30 K/ps from 1,900 to 700 K, at no pressure. Its cations began mixed at random, and cells so small can't show whether they would separate. r²SCAN relaxed the cells to zero pressure, though a cube keeps a shear stress, mostly of 1 to 2 GPa, and aged them: it put a vacancy (neutral, and +2) or a proton at each O, or a hydride beside each metal atom, relaxed, undid that and relaxed again, and kept forms that were over 0.04 eV lower with no O–O or metal–metal bond. A wider search can still find lower ones. A sputtered or ALD film isn't made so, and its structure may differ.", "definitions": "The gap is from the highest filled level to the lowest empty one. The former is a localised tail state, so it isn't a Tauc gap. An edge's zero is the electrostatic potential within 0.5 Å of the O nuclei, less the free atom's, as a mean. It depends on the PAW datasets, so only changes between films in one method mean anything. Those aren't band offsets, since the zero moves with O's neighbours, as a core level does. The mass is the mean of three at the conduction band's minimum, with no carriers. The ions' part is harmonic and at fixed strain, and one soft mode can raise it greatly, so a film's is its cells' median. A metal atom is bonded to each O within 2.4 Å for Ga, 2.6 Å for Sn and 2.5 Å for Zn. The number of atoms that a state is spread over is the inverse of the sum of their shares' squares. Bragg strength is the mean of the three largest |⟨exp(ik·r)⟩|², and crystal-like atoms are counted by Steinhardt's q₆, each for the more ordered of the cations and the anions. A cell that passed 0.35 or 25% was dropped.", "known_errors": "The following tests are of the same methods in amorphous In–Ga–Zn oxides, and not in this film. In one cell of InGaZnO₄, Γ alone gave gaps within 0.05 eV (1.1%) of this mesh's in r²SCAN, TASK, HSE06, PBE0, DD-RSH-CAM and G₀W₀, and finer meshes raised r²SCAN's ε∞ by 0.4%. G₀W₀'s gap there, at Γ, was 21% wider from HSE06 than from r²SCAN. Before any ageing, eight cells of InGaZnO₄ that were three times as large had mean gaps at Γ 11 ± 4% narrower in r²SCAN and 7 ± 2% in HSE06 than eight of 168 atoms (with standard errors). So the gap isn't converged in size, probably since a larger cell holds a deeper tail state. In r²SCAN those cells were 1.3 ± 0.8% denser, and their mean bonds 0.1 to 0.2% longer. For ten cells drawn at random across the films, r²SCAN in VASP (at 600 eV, with its own PAW datasets) gave gaps at Γ 1.2 to 2.7% narrower than our DFT code's, and pressures of 0.8 to 1.1 GPa, which our DFT code's stiffnesses turn into 0.8 to 1.2% more volume. With harder datasets, at 750 eV and Γ alone, one of them had −0.6 GPa.", "lab_check": "Measured amorphous oxides with Sn, Si or Mg were compared with the nearest of our films, or with a mean of two. Films with W, Al, Hf or any other added cation weren't checked, nor were any masses, edges or permittivities. Four densities, of In–Si and In–Sn oxides, were 7.2% off in r²SCAN (root mean square), and their changes by 60% of the measured ones, which misses our bars of 5 and 50%. In–Si's three were 5 to 9% too high and In–Sn's 4% too low, but they were measured in different ways. With no bar set, ours were 16 and 21% denser than an ALD Sn–Zn oxide and SnO₂ from solution. The peaks of nine In–O, Sn–O and Zn–O bond lengths were 0.8% off (root mean square), within our bar of 2%. Against six measured gaps of oxides with Sn or Mg, HSE06's were 17 to 45% too narrow (31% on average), which misses our bar of 15%, r²SCAN's 63% and TASK's 36%, while DD-RSH-CAM's were on average 18% too wide. HISS's and DD-PBE0's were 12 and 15% off, either way (root mean squares). No method gave the changes from film to film better than guessing none, though the papers' ways of reading a gap differ by about as much as their films do. A measured gap is an extrapolated onset, which leaves out the tail states that set these.", "network_in_r²SCAN": {"percent_of_atoms_by_their_number_of_bonds": {"Ga": {"4": 60, "5": 38, "6": 2}, "Sn": {"4": 2, "5": 28, "6": 71}, "Zn": {"3": 1, "4": 71, "5": 27, "6": 1}, "O": {"2": 1, "3": 52, "4": 47, "5": 0}}, "bonds'_quartiles_Å": {"Ga–O": [1.839, 1.868, 1.918], "Sn–O": [2.018, 2.064, 2.11], "Zn–O": [1.948, 1.999, 2.068]}, "percent_of_linked_polyhedra_that_share": {"a corner": 80, "an edge": 19, "a face": 0}, "radius_of_a_cell's_widest_void_to_the_nuclei_Å": 2.5, "Bragg_strength": 0.19, "percent_of_crystal-like_atoms": 6, "mean_Bader_charges_e": {"Ga": 1.95, "Sn": 2.53, "Zn": 1.32, "O": -1.29}}, "edge_states_in_HSE06": {"highest_filled": {"atoms_that_it_is_spread_over": 10, "percent_on": {"Ga": 1, "Sn": 1, "Zn": 16, "O": 83}}, "lowest_empty": {"atoms_that_it_is_spread_over": 141, "percent_on": {"Ga": 5, "Sn": 19, "Zn": 25, "O": 51}}}, "warnings_on_these_values": ["permittivities: soft_polar_mode (in 6 of 6 cells)", "DD-PBE0's ε∞: coarse_field_mesh (in 6 of 6 cells)"], "values": {"gap, in eV": {"mean": {"r²SCAN": 1.3, "TASK": 2.18, "HSE06": 2.44, "HISS": 3.35, "DD-PBE0": 3.38, "DD-RSH-CAM": 4.21}, "standard_deviation_over_cells": {"r²SCAN": 0.09, "TASK": 0.11, "HSE06": 0.1, "HISS": 0.11, "DD-PBE0": 0.1, "DD-RSH-CAM": 0.11}}, "valence edge against a reference at the O atoms, in eV": {"mean": {"r²SCAN": -9.98, "TASK": -10.45, "HSE06": -10.82, "HISS": -11.83, "DD-PBE0": -11.42, "DD-RSH-CAM": -12.25}, "standard_deviation_over_cells": {"r²SCAN": 0.09, "TASK": 0.1, "HSE06": 0.1, "HISS": 0.1, "DD-PBE0": 0.1, "DD-RSH-CAM": 0.1}}, "conduction edge against a reference at the O atoms, in eV": {"mean": {"r²SCAN": -8.68, "TASK": -8.26, "HSE06": -8.39, "HISS": -8.48, "DD-PBE0": -8.04, "DD-RSH-CAM": -8.04}, "standard_deviation_over_cells": {"r²SCAN": 0.03, "TASK": 0.05, "HSE06": 0.04, "HISS": 0.04, "DD-PBE0": 0.04, "DD-RSH-CAM": 0.04}}, "electron's effective mass, in m₀": {"mean": {"r²SCAN": 0.243, "TASK": 0.303, "HSE06": 0.269}, "standard_deviation_over_cells": {"r²SCAN": 0.006, "TASK": 0.009, "HSE06": 0.006}}, "optical permittivity ε∞": {"mean": {"r²SCAN": 4.08, "DD-PBE0": 3.63}, "standard_deviation_over_cells": {"r²SCAN": 0.04, "DD-PBE0": 0.04}}, "ions' part of the static permittivity": {"median": {"r²SCAN": 9.5}, "standard_deviation_over_cells": {"r²SCAN": 0.5}}, "density, in g/cm³": {"mean": {"r²SCAN": 5.86}, "standard_deviation_over_cells": {"r²SCAN": 0.07}}, "mean Ga–O bond, in Å": {"mean": {"r²SCAN": 1.896}, "standard_deviation_over_cells": {"r²SCAN": 0.022}}, "mean Sn–O bond, in Å": {"mean": {"r²SCAN": 2.077}, "standard_deviation_over_cells": {"r²SCAN": 0.009}}, "mean Zn–O bond, in Å": {"mean": {"r²SCAN": 2.022}, "standard_deviation_over_cells": {"r²SCAN": 0.008}}, "mean number of bonds of Ga": {"mean": {"r²SCAN": 4.42}, "standard_deviation_over_cells": {"r²SCAN": 0.23}}, "mean number of bonds of Sn": {"mean": {"r²SCAN": 5.69}, "standard_deviation_over_cells": {"r²SCAN": 0.1}}, "mean number of bonds of Zn": {"mean": {"r²SCAN": 4.27}, "standard_deviation_over_cells": {"r²SCAN": 0.06}}, "mean number of bonds of O": {"mean": {"r²SCAN": 3.46}, "standard_deviation_over_cells": {"r²SCAN": 0.03}}}, "ageing_in_r²SCAN": {"trials": 5210, "distinct_lower_forms_found,_summed_over_their_rounds": 60, "lower_forms_taken": 14, "each_cell's_fall_in_energy_eV": [0.88, 0.54, 0.82, 2.06, 0.0, 0.14], "like_trials_afterwards_at_random_sites": 144, "falls_of_over_0.04_eV_in_those": []}, "note_on_the_runs": "A run of the ageing, or of its test, holds up to about 50 relaxations, of which only the longest gives the steps and atoms below. A figure in a warning there is one run's.", "run_times": ["anneals by molecular dynamics, and relaxations with a learned potential, and not DFT, 3 runs (165 atoms): 122 to 930 s each on one shared H100.", "r²SCAN relaxation of the atoms and the volume, in our DFT code, 20 runs (165 atoms): 28 to 155 s each on 16 vCPUs (AMD EPYC, Intel Xeon).", "rough r²SCAN relaxations that age the cell, in our DFT code, 1745 runs (164 to 166 atoms): 109 to 4,676 s each on 8 vCPUs (AMD EPYC, Intel Xeon).", "r²SCAN relaxations of the ageing's lower forms, in our DFT code, 14 runs (165 atoms): 42 to 971 s each on 16 vCPUs (AMD EPYC, Intel Xeon).", "permittivities by perturbation theory, in r²SCAN and then DD-PBE0, in our DFT code, 6 runs (165 atoms): 80 to 88 s each on one H100.", "single points in r²SCAN, TASK, HSE06, HISS, DD-PBE0, DD-RSH-CAM, with the search for lower states, in our DFT code, 6 runs (165 atoms): 161 to 210 s each on one H100.", "effective masses by perturbation theory, in r²SCAN, TASK and HSE06, in our DFT code, 6 runs (165 atoms): 23 to 37 s each on one H100.", "r²SCAN relaxations that test the cell's ageing, in our DFT code, 6 runs (164 to 166 atoms): 2,779 to 5,490 s each on 16 vCPUs (AMD EPYC, Intel Xeon)."]}